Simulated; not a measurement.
{"material": "Pnma BaCO₃(101) on Cmc2₁ Ge₂ON₂(110)", "family": "junctions of semiconductors and insulators", "design": {"substrate": "Ge2ON2", "film": "BaCO3", "fit": 1}, "method": "One abrupt interface between two stoichiometric slabs in vacuum, at 0 K, with the film strained to the substrate. Indices are on the axes of each space group's standard setting. Each crystal was relaxed beforehand in r²SCAN+rVV10 in VASP. The learned potential PET-MAD ranked its faces and endings, and with D3 chose the arrangement, and but for magnetic metals and some other magnets set the film's thinning and inner displacements and each slab's far face, which DFT holds as they are. r²SCAN+rVV10 in our DFT code (PAW, 480 eV, dipole correction) relaxed up to 6 Å on each side of the interface, and the same atoms of each slab alone, for up to three pairs of endings. The values are those of the pair with the highest work of separation less the cost of its two cuts, which is the potential's less what the bare slabs gain in DFT. Band edges are those of the unstrained bulk crystals in HSE06, plus any spin–orbit shift from r²SCAN in VASP, lined up by the atoms' potentials in each slab's middle, and followed to the interface along any field there.", "check_against_measurements": {"summary": "The valence offsets were compared with published measurements on 103 pairs, whatever face was measured, and the conduction offsets on 40, many of them derived from measured gaps. They were 0.91 and 0.93 eV off (root mean square). Half of the valence offsets were within 0.38 eV, but 19 missed by over 1 eV, and the worst by 3.9 eV. Sorted afterwards, those with a face that is said to be made neutral by a partly filled plane, or with a warning of a field, did no better than predicting no change, and those with a gap of over 6 eV were about 1.2 eV off. The work and the dipole are unchecked. About a fifth of the library was added after this comparison: most of its magnets, ordered alloys and semimetals, every crystal of over 24 atoms, and those with Pr, Nd or a noble gas.", "properties": {"valence offset": {"bar": "missed, with a mean error in a change of 0.92 eV, against a bar of 0.35 and 1.76 for predicting no change", "least_change_taken_as_resolved": "0.95 eV"}, "conduction offset": {"bar": "missed, with a mean error in a change of 0.70 eV, against a bar of 0.35 and 1.42 for predicting no change", "least_change_taken_as_resolved": "0.95 eV"}}}, "warnings": ["Nothing tests how far the two crystals would react in time, or whether this interface could be grown. Other faces, endings or oxygen contents can give very different values."], "caution": "Some of these results are doubtful; see the notes after them.", "substrate": {"formula": "Ge2ON2", "space_group": "Cmc2_1", "lattice_lengths_A": [9.301, 5.747, 5.109], "face": "(110)", "cells_in_the_ending": 1, "outer_planes_before_relaxing": "GeN, O at 0.4 Å, GeN at 1.4 Å, GeN at 1.9 Å", "on_the_relaxed_bare_face": "each element's outermost atom lies at a depth of 0.0 Å for N, 0.4 Å for Ge and 0.4 Å for O", "hse06_gap_eV": 4.46, "r2scan_rvv10_gap_without_spin_orbit_coupling_eV": 3.38, "spin_orbit_coupling_included": true, "bare_ionisation_energy_eV": 7.93, "bare_electron_affinity_eV": 3.47}, "film": {"formula": "BaCO3", "space_group": "Pnma", "lattice_lengths_A": [6.271, 5.323, 8.919], "face": "(101)", "cells_in_the_ending": 1, "outer_planes_before_relaxing": "O₂, BaC at 0.3 Å, O₃ at 0.9 Å, BaC at 1.2 Å", "on_the_relaxed_bare_face": "each element's outermost atom lies at a depth of 0.0 Å for O, 0.3 Å for C and 0.3 Å for Ba", "note": "The lattice lengths are the unstrained crystal's, and the bare levels the strained film's.", "hse06_gap_eV": 6.26, "r2scan_rvv10_gap_without_spin_orbit_coupling_eV": 4.91, "spin_orbit_coupling_included": true, "bare_ionisation_energy_eV": 6.45, "bare_electron_affinity_eV": 0.18}, "fit": "1 cell of BaCO₃(101) on 2 of Ge₂ON₂(110), with [010] along [001], in 55.9 Å² and 160 atoms; the film is strained by +0.3% and −4.0% in the plane and +3.9% along its normal", "values": {"valence_offset_eV": -0.15, "conduction_offset_eV": 1.66, "work_of_separation_J_per_m2": 1.35, "shortest_distance_across_A": 1.86, "interface_dipole_eV": -1.62, "alignment": "between types I and II, as the two valence edges are nearly level"}, "standard_errors": {}, "definitions": {"valence_offset_eV": "The film's valence edge less the substrate's.", "conduction_offset_eV": "The film's conduction edge less the substrate's.", "work_of_separation_J_per_m2": "The energy to part the interface into two relaxed slabs, with the film still strained.", "shortest_distance_across_A": "The shortest distance between an atom of the substrate and one of the film.", "interface_dipole_eV": "How far joining raises the film's levels against the substrate's, from where a common vacuum level puts them."}, "search": ["the learned potential PET-MAD, with D3's dispersion, relaxed 32 placings, and has a work of separation of 1.27 J/m² for this one", "Ge₂ON₂ ends, before relaxing and in one cell of its face, in GeN, O at 0.4 Å, GeN at 1.4 Å, GeN at 1.9 Å", "BaCO₃ ends, before relaxing and in one cell of its face, in O₂, BaC at 0.3 Å, O₃ at 0.9 Å, BaC at 1.2 Å"], "other_endings": [], "bonding": "shortest distance across 1.86 Å (O–Ge, the film's atom first); contacts within 1.17 times their covalent radii and 0.7 Å of both atoms' shortest: O–Ge 3.6 per nm² at 1.86–1.87 Å, Ba–O 3.6 per nm² at 2.72–3.12 Å, Ba–N 5.4 per nm² at 3.01–3.28 Å", "structure": {"cell_A": [[5.109, 0.0, 0.0], [0.0, 10.934, 0.0], [0.0, 0.0, 53.76]], "symbols": "N Ge O N Ge Ge N O Ge N N Ge O N Ge Ge N O Ge N N Ge O N Ge Ge N O Ge N N Ge O N Ge Ge N O Ge N N Ge O N Ge Ge N O Ge N N Ge O N Ge Ge N O Ge N N Ge O N Ge Ge N O Ge N N Ge O N Ge Ge N O Ge N O O Ba C O O O Ba C O O C Ba O O O C Ba O O O O Ba C O O O Ba C O O C Ba O O O C Ba O O O O Ba C O O O Ba C O O C Ba O O O C Ba O O O O Ba C O O O Ba C O O C Ba O O O C Ba O O", "substrate_atoms": 80, "positions_from_the_learned_potential_A": [[0.73, 2.43, 7.25], [2.36, 2.77, 7.68], [3.08, 4.34, 7.69], [3.35, 1.56, 8.53], [0.05, 1.74, 8.76], [2.57, 5.45, 9.0], [0.78, 0.11, 9.26], [0.38, 2.78, 10.17], [0.02, 4.46, 10.51], [3.33, 4.81, 10.53], [0.78, 4.81, 12.14], [2.57, 5.13, 12.16], [3.02, 1.32, 12.57], [3.33, 4.02, 13.41], [0.02, 4.19, 13.69], [2.57, 2.42, 13.87], [0.78, 2.59, 14.15], [0.46, 5.3, 14.98], [0.02, 1.48, 15.39], [3.33, 1.81, 15.42], [0.78, 1.79, 17.03], [2.57, 2.11, 17.05], [3.02, 3.77, 17.46], [3.33, 1.0, 18.3], [0.02, 1.17, 18.57], [2.57, 4.87, 18.76], [0.78, 5.04, 19.03], [0.46, 2.27, 19.87], [0.02, 3.93, 20.28], [3.33, 4.22, 20.29], [0.79, 4.23, 21.93], [2.59, 4.55, 21.93], [2.92, 0.86, 22.32], [3.37, 3.52, 23.24], [0.06, 3.64, 23.5], [2.66, 1.87, 23.77], [0.86, 2.11, 24.07], [0.48, 4.79, 24.82], [5.08, 0.96, 25.16], [3.35, 1.22, 25.27], [0.73, 7.9, 7.25], [2.36, 8.23, 7.68], [3.08, 9.81, 7.69], [3.35, 7.02, 8.53], [0.05, 7.2, 8.76], [2.57, 10.91, 9.0], [0.78, 5.57, 9.26], [0.38, 8.25, 10.17], [0.02, 9.93, 10.51], [3.33, 10.27, 10.53], [0.78, 10.28, 12.14], [2.57, 10.6, 12.16], [3.02, 6.79, 12.57], [3.33, 9.49, 13.41], [0.02, 9.66, 13.69], [2.57, 7.89, 13.87], [0.78, 8.06, 14.15], [0.46, 10.76, 14.98], [0.02, 6.95, 15.39], [3.33, 7.27, 15.42], [0.78, 7.26, 17.03], [2.57, 7.58, 17.05], [3.02, 9.23, 17.46], [3.33, 6.47, 18.3], [0.02, 6.64, 18.57], [2.57, 10.34, 18.76], [0.78, 10.5, 19.03], [0.46, 7.74, 19.87], [0.02, 9.4, 20.28], [3.33, 9.74, 20.31], [0.76, 9.78, 21.89], [2.56, 10.12, 21.93], [2.91, 6.28, 22.15], [3.28, 8.99, 23.2], [5.09, 9.14, 23.38], [2.54, 7.3, 23.53], [0.74, 7.54, 23.82], [0.45, 10.21, 24.72], [4.94, 6.43, 24.93], [3.21, 6.71, 25.08], [3.04, 10.46, 46.5], [0.8, 10.46, 46.51], [4.48, 8.13, 46.12], [1.92, 9.95, 46.18], [3.37, 5.73, 45.67], [0.49, 5.73, 45.69], [1.92, 8.82, 45.51], [4.48, 1.41, 45.34], [4.48, 5.16, 45.42], [4.48, 4.0, 44.81], [1.93, 1.91, 44.45], [1.93, 0.92, 43.63], [1.93, 4.56, 43.72], [4.48, 8.04, 43.48], [3.04, 0.41, 43.24], [0.82, 0.41, 43.24], [4.48, 6.97, 42.74], [1.93, 8.79, 42.73], [3.37, 6.47, 42.35], [0.48, 6.47, 42.35], [3.05, 3.22, 41.43], [0.8, 3.23, 41.43], [4.48, 0.92, 40.97], [1.92, 2.79, 40.97], [3.36, 9.26, 40.5], [0.49, 9.26, 40.51], [1.92, 1.87, 40.06], [4.48, 5.18, 40.11], [4.48, 8.81, 40.07], [4.48, 7.91, 39.13], [1.92, 5.52, 39.25], [1.93, 4.62, 38.32], [1.92, 8.23, 38.28], [4.48, 0.62, 38.32], [3.05, 4.16, 37.88], [0.81, 4.16, 37.88], [4.48, 10.64, 37.42], [1.92, 1.57, 37.42], [3.36, 10.2, 36.96], [0.49, 10.2, 36.96], [3.05, 6.84, 36.1], [0.8, 6.84, 36.11], [4.48, 4.54, 35.64], [1.92, 6.41, 35.64], [3.36, 1.95, 35.18], [0.49, 1.94, 35.18], [1.92, 5.49, 34.74], [4.48, 8.8, 34.78], [4.48, 1.49, 34.74], [4.48, 0.59, 33.81], [1.92, 9.13, 33.92], [1.93, 8.24, 32.99], [1.92, 0.92, 32.95], [4.48, 4.24, 32.99], [3.05, 7.78, 32.56], [0.81, 7.78, 32.55], [4.48, 3.32, 32.09], [1.92, 5.18, 32.09], [3.37, 2.82, 31.68], [0.48, 2.91, 31.59], [3.06, 10.57, 30.78], [0.85, 10.7, 30.51], [4.51, 8.25, 30.34], [1.97, 10.09, 30.28], [3.7, 5.41, 30.11], [0.73, 5.76, 29.6], [1.98, 9.0, 29.61], [4.4, 1.67, 29.45], [4.72, 5.14, 29.4], [4.65, 4.26, 28.44], [1.78, 2.4, 27.99], [1.78, 1.22, 27.57], [2.18, 4.9, 27.41], [4.96, 8.86, 27.46], [2.62, 0.37, 27.92], [0.71, 0.78, 26.85], [4.71, 7.63, 27.35], [2.31, 9.23, 26.46], [3.69, 7.1, 27.85], [0.48, 6.88, 26.64]], "relaxed_positions_A": [[0.73, 2.43, 7.25], [2.36, 2.77, 7.68], [3.08, 4.34, 7.69], [3.35, 1.56, 8.53], [0.05, 1.74, 8.76], [2.57, 5.45, 9.0], [0.78, 0.11, 9.26], [0.38, 2.78, 10.17], [0.02, 4.46, 10.51], [3.33, 4.81, 10.53], [0.78, 4.81, 12.14], [2.57, 5.13, 12.16], [3.02, 1.32, 12.57], [3.33, 4.02, 13.41], [0.02, 4.19, 13.69], [2.57, 2.42, 13.87], [0.78, 2.59, 14.15], [0.46, 5.3, 14.98], [0.02, 1.48, 15.39], [3.33, 1.81, 15.42], [0.78, 1.79, 17.03], [2.57, 2.11, 17.05], [3.02, 3.77, 17.46], [3.33, 1.0, 18.3], [0.02, 1.17, 18.57], [2.57, 4.87, 18.76], [0.78, 5.04, 19.03], [0.46, 2.27, 19.87], [0.02, 3.93, 20.28], [3.33, 4.22, 20.3], [0.79, 4.21, 21.93], [2.59, 4.54, 21.94], [2.91, 0.86, 22.32], [3.37, 3.51, 23.25], [0.06, 3.63, 23.5], [2.66, 1.86, 23.78], [0.86, 2.11, 24.09], [0.49, 4.79, 24.81], [5.08, 0.95, 25.17], [3.34, 1.18, 25.28], [0.73, 7.9, 7.25], [2.36, 8.23, 7.68], [3.08, 9.81, 7.69], [3.35, 7.02, 8.53], [0.05, 7.2, 8.76], [2.57, 10.91, 9.0], [0.78, 5.57, 9.26], [0.38, 8.25, 10.17], [0.02, 9.93, 10.51], [3.33, 10.27, 10.53], [0.78, 10.28, 12.14], [2.57, 10.6, 12.16], [3.02, 6.79, 12.57], [3.33, 9.49, 13.41], [0.02, 9.66, 13.69], [2.57, 7.89, 13.87], [0.78, 8.06, 14.15], [0.46, 10.76, 14.98], [0.02, 6.95, 15.39], [3.33, 7.27, 15.42], [0.78, 7.26, 17.03], [2.57, 7.58, 17.05], [3.02, 9.23, 17.46], [3.33, 6.47, 18.3], [0.02, 6.64, 18.57], [2.57, 10.34, 18.76], [0.78, 10.5, 19.03], [0.46, 7.74, 19.87], [0.02, 9.4, 20.28], [3.33, 9.74, 20.31], [0.76, 9.77, 21.89], [2.56, 10.12, 21.93], [2.92, 6.26, 22.16], [3.27, 8.99, 23.2], [5.09, 9.13, 23.39], [2.54, 7.29, 23.54], [0.75, 7.54, 23.83], [0.47, 10.21, 24.71], [4.94, 6.43, 24.94], [3.21, 6.71, 25.09], [3.04, 10.47, 46.5], [0.8, 10.47, 46.5], [4.47, 8.14, 46.12], [1.92, 9.95, 46.17], [3.36, 5.74, 45.66], [0.48, 5.73, 45.68], [1.92, 8.83, 45.5], [4.48, 1.41, 45.34], [4.47, 5.17, 45.41], [4.48, 4.0, 44.8], [1.92, 1.92, 44.44], [1.92, 0.93, 43.62], [1.92, 4.56, 43.71], [4.47, 8.04, 43.47], [3.03, 0.41, 43.23], [0.81, 0.42, 43.23], [4.47, 6.98, 42.73], [1.92, 8.8, 42.73], [3.36, 6.47, 42.34], [0.48, 6.47, 42.35], [3.04, 3.23, 41.42], [0.79, 3.23, 41.43], [4.47, 0.93, 40.96], [1.92, 2.79, 40.96], [3.35, 9.27, 40.5], [0.48, 9.26, 40.5], [1.91, 1.88, 40.06], [4.47, 5.19, 40.1], [4.47, 8.81, 40.06], [4.47, 7.91, 39.13], [1.92, 5.52, 39.24], [1.92, 4.62, 38.31], [1.92, 8.24, 38.27], [4.47, 0.63, 38.31], [3.04, 4.17, 37.88], [0.8, 4.17, 37.87], [4.47, 10.64, 37.41], [1.92, 1.57, 37.41], [3.35, 10.2, 36.95], [0.49, 10.2, 36.95], [3.04, 6.85, 36.1], [0.79, 6.85, 36.1], [4.47, 4.55, 35.64], [1.92, 6.41, 35.63], [3.35, 1.95, 35.17], [0.48, 1.95, 35.17], [1.91, 5.5, 34.73], [4.47, 8.81, 34.78], [4.47, 1.5, 34.73], [4.47, 0.6, 33.8], [1.92, 9.14, 33.91], [1.92, 8.24, 32.98], [1.92, 0.92, 32.94], [4.47, 4.24, 32.98], [3.04, 7.78, 32.55], [0.8, 7.79, 32.54], [4.47, 3.32, 32.08], [1.92, 5.19, 32.08], [3.36, 2.82, 31.67], [0.48, 2.91, 31.58], [3.06, 10.59, 30.76], [0.84, 10.7, 30.51], [4.5, 8.26, 30.33], [1.96, 10.1, 30.26], [3.69, 5.41, 30.1], [0.73, 5.78, 29.6], [1.98, 9.01, 29.59], [4.4, 1.67, 29.43], [4.73, 5.15, 29.4], [4.66, 4.27, 28.45], [1.76, 2.4, 27.99], [1.77, 1.21, 27.57], [2.18, 4.9, 27.43], [4.95, 8.86, 27.45], [2.63, 0.37, 27.93], [0.71, 0.76, 26.86], [4.7, 7.63, 27.35], [2.31, 9.23, 26.47], [3.7, 7.08, 27.86], [0.48, 6.88, 26.63]], "largest_force_eV_per_A": 0.047}, "notes_on_the_results": {"warnings": ["The joined cell has rearranged, moving an atom of O in BaCO₃ by 1.7 Å, and another search could end elsewhere.", "In the joined cell, through much of the slab of BaCO₃, some distances between neighbours have changed by about 0.3 Å beyond any strain, so it may no longer have the structure that is named."]}, "run_times": ["structure search with the learned potential PET-MAD and D3 (160 atoms): 467 s on 16 vCPUs (Intel Xeon).", "r²SCAN+rVV10 potentials and edges of a bulk crystal in our DFT code, 2 runs (10 to 20 atoms): 5 to 6 s each on 16 vCPUs (AMD EPYC).", "HSE06 band edges of a bulk crystal in our DFT code, 2 runs (10 to 20 atoms): 8 to 33 s each on 16 vCPUs (AMD EPYC).", "r²SCAN+rVV10 relaxation of a slab in our DFT code, 3 runs (80 to 160 atoms): 96 to 228 s each on 16 vCPUs (Intel Xeon).", "r²SCAN+rVV10 single point of a slab in our DFT code, 3 runs (80 to 160 atoms): 30 to 187 s each on 16 vCPUs (Intel Xeon)."]}